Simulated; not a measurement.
{"material": "P6₃/mmc BN(0001) on R-3m GeSb₂Te₄(0001)", "family": "junctions of semiconductors and insulators", "design": {"substrate": "GeSb2Te4", "film": "BN", "fit": 1}, "method": "One abrupt interface between two stoichiometric slabs in vacuum, at 0 K, with the film strained to the substrate. Indices are on the axes of each space group's standard setting. Each crystal was relaxed beforehand in r²SCAN+rVV10 in VASP. The learned potential PET-MAD ranked its faces and endings, and with D3 chose the arrangement, and but for magnetic metals and some other magnets set the film's thinning and inner displacements and each slab's far face, which DFT holds as they are. r²SCAN+rVV10 in our DFT code (PAW, 480 eV, dipole correction) relaxed up to 6 Å on each side of the interface, and the same atoms of each slab alone, for up to three pairs of endings. The values are those of the pair with the highest work of separation less the cost of its two cuts, which is the potential's less what the bare slabs gain in DFT. Band edges are those of the unstrained bulk crystals in HSE06, plus any spin–orbit shift, lined up by the atoms' potentials in each slab's middle, and followed to the interface along any field there. The spin–orbit shifts of GeSb₂Te₄ are HSE06's own, on that build. They're how far the whole zone's edges move, against the mean potential, when the coupling is turned on.", "check_against_measurements": {"summary": "The valence offsets were compared with published measurements on 103 pairs, whatever face was measured, and the conduction offsets on 40, many of them derived from measured gaps. They were 0.91 and 0.93 eV off (root mean square). Half of the valence offsets were within 0.38 eV, but 19 missed by over 1 eV, and the worst by 3.9 eV. Sorted afterwards, those with a face that is said to be made neutral by a partly filled plane, or with a warning of a field, did no better than predicting no change, and those with a gap of over 6 eV were about 1.2 eV off. The work and the dipole are unchecked. About a fifth of the library was added after this comparison: most of its magnets, ordered alloys and semimetals, every crystal of over 24 atoms, and those with Pr, Nd or a noble gas.", "properties": {"valence offset": {"bar": "missed, with a mean error in a change of 0.92 eV, against a bar of 0.35 and 1.76 for predicting no change", "least_change_taken_as_resolved": "0.95 eV"}, "conduction offset": {"bar": "missed, with a mean error in a change of 0.70 eV, against a bar of 0.35 and 1.42 for predicting no change", "least_change_taken_as_resolved": "0.95 eV"}}}, "known_limit": "Our DFT code often warns that a k-mesh, which is shifted off Γ, lacks the crystal's symmetry. For 107 bulk crystals with that warning, the HSE06 gaps were within 0.1 eV of VASP's. Its effect on the slabs is untested.", "warnings": ["GeSb₂Te₄ is a small ordered cell, which stands for a crystal whose mixed atoms are usually disordered. Its gap and band edges may differ from a random one's by a few tenths of an eV.", "Nothing tests how far the two crystals would react in time, or whether this interface could be grown. Other faces, endings or oxygen contents can give very different values."], "caution": "Some of these results are doubtful; see the notes after them.", "substrate": {"formula": "GeSb2Te4", "space_group": "R-3m", "lattice_lengths_A": [4.26, 4.26, 41.25], "face": "(0001)", "cells_in_the_ending": 1, "outer_planes_before_relaxing": "Te, Sb at 1.7 Å", "on_the_relaxed_bare_face": "each element's outermost atom lies at a depth of 0.0 Å for Te, 1.7 Å for Sb and 5.4 Å for Ge", "hse06_gap_eV": 0.12, "r2scan_rvv10_gap_without_spin_orbit_coupling_eV": 0.31, "spin_orbit_coupling_included": true, "bare_ionisation_energy_eV": 4.6, "bare_electron_affinity_eV": 4.48}, "film": {"formula": "BN", "space_group": "P6_3/mmc", "lattice_lengths_A": [2.502, 2.502, 6.471], "face": "(0001)", "cells_in_the_ending": 1, "outer_planes_before_relaxing": "BN, BN at 3.2 Å", "on_the_relaxed_bare_face": "each element's outermost atom lies at a depth of 0.0 Å for B and 0.0 Å for N", "note": "The lattice lengths are the unstrained crystal's, and the bare levels the strained film's.", "hse06_gap_eV": 5.5, "r2scan_rvv10_gap_without_spin_orbit_coupling_eV": 4.72, "spin_orbit_coupling_included": false, "bare_ionisation_energy_eV": 6.34, "bare_electron_affinity_eV": 0.84}, "fit": "3 cells of BN(0001) on 1 of GeSb₂Te₄(0001), with [01-10] along [1-210], in 15.7 Å² and 50 atoms; the film is strained by −1.7% and −1.7% in the plane and −1.2% along its normal", "values": {"valence_offset_eV": -2.02, "conduction_offset_eV": 3.35, "work_of_separation_J_per_m2": 0.29, "shortest_distance_across_A": 3.66, "interface_dipole_eV": -0.28, "alignment": "straddling (type I), with the lower conduction edge in GeSb₂Te₄ and the higher valence edge in GeSb₂Te₄"}, "standard_errors": {}, "definitions": {"valence_offset_eV": "The film's valence edge less the substrate's.", "conduction_offset_eV": "The film's conduction edge less the substrate's.", "work_of_separation_J_per_m2": "The energy to part the interface into two relaxed slabs, with the film still strained.", "shortest_distance_across_A": "The shortest distance between an atom of the substrate and one of the film.", "interface_dipole_eV": "How far joining raises the film's levels against the substrate's, from where a common vacuum level puts them."}, "search": ["the learned potential PET-MAD, with D3's dispersion, relaxed 32 placings, and has a work of separation of 0.31 J/m² for this one", "GeSb₂Te₄ ends, before relaxing and in one cell of its face, in Te, Sb at 1.7 Å", "BN ends, before relaxing and in one cell of its face, in BN, BN at 3.2 Å"], "other_endings": [], "bonding": "shortest distance across 3.66 Å (B–Te, the film's atom first); contacts within 1.17 times their covalent radii and 0.7 Å of both atoms' shortest: none", "structure": {"cell_A": [[4.26, 0.0, 0.0], [-2.13, 3.689, 0.0], [0.0, 0.0, 57.6]], "symbols": "Te Sb Te Ge Te Sb Te Te Sb Te Ge Te Sb Te B N B N B N B N B N B N B N B N B N B N B N B N B N B N B N B N B N B N", "substrate_atoms": 14, "positions_from_the_learned_potential_A": [[0.0, 2.46, 6.61], [2.14, 1.23, 8.31], [0.0, 0.0, 10.32], [-0.0, 2.46, 11.98], [2.13, 1.23, 13.67], [2.13, 3.69, 15.67], [-0.0, 2.46, 17.37], [2.13, 1.23, 20.33], [0.0, 0.0, 22.03], [0.0, 2.46, 24.04], [2.13, 1.23, 25.73], [-0.0, 0.0, 27.38], [-0.0, 2.46, 29.39], [2.13, 1.23, 31.08], [1.78, 0.06, 50.99], [1.07, 1.29, 50.99], [1.06, 1.28, 47.68], [1.77, 0.05, 47.68], [1.77, 0.06, 44.38], [1.06, 1.29, 44.38], [1.06, 1.29, 41.18], [1.77, 0.06, 41.18], [1.77, 0.05, 37.88], [1.06, 1.28, 37.88], [1.07, 1.25, 34.57], [1.78, 0.02, 34.58], [-0.35, 1.29, 50.99], [-1.06, 2.52, 50.99], [-1.07, 2.51, 47.68], [-0.36, 1.28, 47.68], [-0.36, 1.29, 44.38], [-1.07, 2.52, 44.38], [-1.07, 2.52, 41.18], [-0.36, 1.29, 41.18], [-0.36, 1.28, 37.88], [-1.07, 2.51, 37.88], [-1.06, 2.48, 34.56], [-0.35, 1.25, 34.55], [1.78, 2.52, 50.99], [3.2, 0.06, 50.99], [3.19, 0.05, 47.68], [1.77, 2.51, 47.68], [1.77, 2.52, 44.38], [3.19, 0.06, 44.38], [3.19, 0.06, 41.18], [1.77, 2.52, 41.18], [1.77, 2.51, 37.88], [3.19, 0.05, 37.88], [3.2, 0.02, 34.56], [1.78, 2.48, 34.58]], "relaxed_positions_A": [[0.0, 2.46, 6.61], [2.14, 1.23, 8.31], [0.0, 0.0, 10.32], [0.0, 2.46, 11.98], [2.13, 1.23, 13.67], [2.13, 3.69, 15.67], [0.0, 2.46, 17.37], [2.13, 1.23, 20.33], [0.0, 0.0, 22.03], [0.0, 2.46, 24.04], [2.13, 1.23, 25.73], [0.02, -0.01, 27.4], [-0.02, 2.47, 29.4], [2.15, 1.22, 31.09], [1.77, 0.05, 50.94], [1.06, 1.28, 50.94], [1.06, 1.27, 47.63], [1.77, 0.04, 47.63], [1.77, 0.05, 44.33], [1.06, 1.28, 44.33], [1.06, 1.28, 41.13], [1.77, 0.05, 41.13], [1.77, 0.05, 37.88], [1.06, 1.28, 37.88], [1.07, 1.25, 34.59], [1.78, 0.02, 34.6], [-0.36, 1.28, 50.94], [-1.07, 2.51, 50.94], [-1.07, 2.5, 47.63], [-0.36, 1.27, 47.63], [-0.36, 1.28, 44.33], [-1.07, 2.51, 44.33], [-1.07, 2.51, 41.13], [-0.36, 1.28, 41.13], [-0.36, 1.28, 37.88], [-1.07, 2.51, 37.88], [-1.06, 2.48, 34.59], [-0.35, 1.25, 34.58], [1.77, 2.51, 50.94], [3.19, 0.05, 50.94], [3.19, 0.04, 47.63], [1.77, 2.5, 47.63], [1.77, 2.51, 44.33], [3.19, 0.05, 44.33], [3.19, 0.05, 41.13], [1.77, 2.51, 41.13], [1.77, 2.51, 37.88], [3.19, 0.05, 37.88], [3.2, 0.02, 34.59], [1.78, 2.48, 34.6]], "largest_force_eV_per_A": 0.02}, "notes_on_the_results": {"warnings": ["Spin–orbit coupling may close or invert GeSb₂Te₄'s gap, so its edges may be out by a few tenths of an eV.", "The comparison with measurements had no search of the whole zone, and took every spin–orbit shift from r²SCAN, so it doesn't test how the edges of GeSb₂Te₄ are found here."]}, "run_times": ["structure search with the learned potential PET-MAD and D3 (50 atoms): 150 s on 16 vCPUs (AMD EPYC).", "r²SCAN+rVV10 potentials and edges of a bulk crystal in our DFT code, 2 runs (4 to 7 atoms): 3 to 18 s each on 16 vCPUs (AMD EPYC, Intel Xeon).", "HSE06 band edges of a bulk crystal in our DFT code, 2 runs (4 to 7 atoms): 4 to 31 s each on 16 vCPUs (AMD EPYC).", "r²SCAN+rVV10 relaxation of a slab in our DFT code, 3 runs (14 to 50 atoms): 18 to 216 s each on 16 vCPUs (AMD EPYC, Intel Xeon).", "r²SCAN+rVV10 single point of a slab in our DFT code, 3 runs (14 to 50 atoms): 9 to 64 s each on 16 vCPUs (AMD EPYC, Intel Xeon).", "HSE06 band edges of GeSb₂Te₄, at listed points and over the zone, in our DFT code (7 atoms): 35 s on 16 vCPUs (Intel Xeon).", "HSE06 band edges of GeSb₂Te₄ over the zone, without and with spin–orbit coupling, each started from r²SCAN, in our DFT code (7 atoms): 131 s on 16 vCPUs (Intel Xeon).", "HSE06 band edges of BN, at listed points and over the zone, in our DFT code (4 atoms): 6 s on 16 vCPUs (AMD EPYC)."]}